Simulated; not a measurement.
{"subject": "Diffusion of Cl along the Σ13 (431)[-111] symmetric tilt boundary of Mo (bcc)", "series": ["Solutes and the host's own atoms diffusing along the Σ13 (431)[-111] symmetric tilt boundary of Mo (bcc), in which the moving element changes", "Diffusion of Cl along grain boundaries of Mo (bcc), in which the boundary changes", "Diffusion of Cl along the Σ13 (431)[-111] symmetric tilt boundary of metals, in which the host changes"], "method": "Plane-wave PAW r²SCAN, at a cutoff of 450 eV, with no spin–orbit coupling, zero-point energy, tunnelling or entropy. The periodic cell has 160 sites and one defect, 10.3 Å from its images. Its size is fixed, as are the atoms at its second boundary, 12.6 Å away. The perfect crystal's cell has 128 sites, and meshes that are about as dense. A learned potential proposed the defect's forms and the hops between them, some of several atoms at once, within about 4.5 Å of the boundary. An optimiser of ours then relaxed on r²SCAN's forces the forms that might be lowest, and the forms and saddles of the lowest routes, aiming at 0.03 eV/Å, on 4 k-points and with a Gaussian smearing of 0.25 eV. Those runs had no spin. It passed by those of the host's hops that the potential, corrected by the case's DFT results, put about 0.3 eV or more under their route's top. Hops in which atoms pass from site to site in a ring round the cell were left out. Each relaxed hop was traced from end to end, in steps that move no atom by more than about 1 Å, so a short one may have no points but its ends and its top. No frequencies were calculated. Each energy is a single point on 24 k-points, with a search for lower electronic states, extrapolated from a smearing of 0.15 eV. There the program solves a few k-points and interpolates to the rest, and the search's trials take a coarser mesh. The other methods are such single points on r²SCAN's deciding structures, on 24 k-points, scaled to their own volume of Mo: PBEsol (390 eV, lengths × 0.9932) and RPBE (390 eV, lengths × 1.008). Lengths, charges and moments are r²SCAN's. A route is a chain of hops that carries Cl on without end, at least partly along the named direction, and its migration barrier is its highest point over that defect's lowest form. A guest and its vacancy or extra atom travel together, within about half the cell's width, so routes on which they part are left out. Each activation energy counts from the lowest state in its own cell, so where the boundary binds the mover it can have a higher one than the crystal and still carry more. An activation energy adds the cost of forming that defect from the lowest state of Cl in the same cell, with the host's atoms taken from or given to the perfect crystal.", "known_errors": "In random cases without a gap, a second search, twice as hard and on another potential, changed the easiest direction's value by 0.03 eV on average (2% of the mean value), and by over 0.1 eV in 4 of 32, and the other direction's by 0.02 eV on average (1% of the mean value), and by over 0.1 eV in 3 of 32. In tests, mostly of metals' grain boundaries, a new search in a cell of about twice the area changed the easiest direction's value by 0.15 eV on average (8% of the mean value), and by over 0.1 eV in 7 of 12, and the other direction's by 0.13 eV on average (6% of the mean value), and by over 0.1 eV in 3 of 11. One ordered boundary or interface at 0 K isn't a real one, which is more disordered and has many routes.", "lab_check": "This sort missed its lab check, of activation energies in metals. Differences between guests in one metal were off by 0.41 eV, or 148% of their measured size. Differences between metals' self-diffusion were off by 0.50 eV, or 54% of their measured size. Most guests' measurements are of the triple product, which includes segregation, and were compared with the route's top over the guest in the perfect crystal. The median of three of our higher-energy boundaries stood for a polycrystal. Each was taken in its easiest direction, though a real polycrystal needs the harder ones too.", "clean_boundary": {"method": "r²SCAN", "crystal": "bcc", "sigma": 13, "disorientation_deg": 27.8, "energy_J_m2": 1.931, "excess_volume_A": 0.25, "work_of_separation_J_m2": 4.53, "roomiest_hole_radius_A": 2.06, "roomiest_hole_radius_in_the_bulk_A": 1.76, "repeat_in_coincidence_cells": 1, "found_by": "A search of 2,399 trials on interatomic potentials, ranked by the learned PET-MAD, varied the grains' slide, the boundary's number of atoms and its repeat, at the crystal's composition. r²SCAN relaxed the lowest candidates, and this is the lowest of those that ended soundly, or the simplest that ties with it."}, "in_the_perfect_crystal": [{"defect": "Cl on a site", "searched": {"PET-MAD": {"starts": 5, "forms": 1}, "r²SCAN": {"forms": 1}}, "forms": [{"form": "A", "Cl": {"neighbours_A": {"Mo": [2.49, 2.49, 2.49, 2.49]}, "next_atom_beyond_those_A": 2.77, "Voronoi_volume_A3": 15.7, "from_the_nearest_Mo_site_A": 0.47, "Bader_charge_e": -0.8}, "over_the_lowest_form_eV": {"r²SCAN": 0.0}}], "lowest_form_over_the_lowest_state_of_Cl_here_eV": {"r²SCAN": 0.0, "PBEsol": 0.0, "RPBE": 0.0}}, {"defect": "Cl in place of Mo, with one Mo vacancy", "not_calculated": "The learned potential put this defect's forms, and any routes that it found, over 1 eV above another's."}, {"defect": "Cl as an interstitial, or on a site beside an interstitial Mo atom", "searched": {"PET-MAD": {"starts": 42, "forms": 2, "paths": 99}, "r²SCAN": {"forms": 2, "paths": 4, "further_tops_looked_at": 4}}, "forms": [{"form": "A", "Cl": {"neighbours_A": {"Mo": [2.17, 2.17, 2.17, 2.17]}, "next_atom_beyond_those_A": 2.86, "Voronoi_volume_A3": 12.3, "from_the_nearest_Mo_site_A": 1.76, "Bader_charge_e": -0.99}, "over_the_lowest_form_eV": {"r²SCAN": 0.0}}], "lowest_form_over_the_lowest_state_of_Cl_here_eV": {"r²SCAN": 2.98, "PBEsol": 3.1, "RPBE": 2.92}, "main_hops": [{"hop": 1, "between_forms": ["A", "A"], "atoms_that_move_A": [["Cl", 1.11]], "Cl_at_the_top": {"neighbours_A": {"Mo": [2.15, 2.15, 2.17, 2.38, 2.4]}, "next_atom_beyond_those_A": 2.9, "Voronoi_volume_A3": 12.5, "Bader_charge_e": -0.99}, "top_over_its_two_ends_eV": {"r²SCAN": [0.09, 0.09]}, "top_over_the_lowest_form_eV": {"r²SCAN": 0.09}}], "lowest_route_in_any_direction": {"hops_in_a_repeat": 3, "repeat_A": 2.74, "highest_hop": 1, "migration_barrier_eV": {"r²SCAN": 0.09, "PBEsol": 0.06, "RPBE": 0.08}}}], "at_the_boundary": [{"defect": "Cl on a site", "searched": {"PET-MAD": {"starts": 23, "forms": 9}, "r²SCAN": {"forms": 4}}, "forms": [{"form": "A", "Cl": {"height_A": 1.87, "neighbours_A": {"Mo": [2.41, 2.43, 2.47, 2.52, 2.6]}, "next_atom_beyond_those_A": 2.97, "Voronoi_volume_A3": 16.1, "from_the_nearest_Mo_site_A": 0.37, "Bader_charge_e": -0.85}, "over_the_lowest_form_eV": {"r²SCAN": 0.0}}, {"form": "B", "Cl": {"height_A": 1.71, "neighbours_A": {"Mo": [2.45, 2.49, 2.5, 2.51, 2.53]}, "next_atom_beyond_those_A": 3.08, "Voronoi_volume_A3": 16.5, "from_the_nearest_Mo_site_A": 0.53, "Bader_charge_e": -0.83}, "over_the_lowest_form_eV": {"r²SCAN": 0.07}}, {"form": "C", "Cl": {"height_A": 1.41, "neighbours_A": {"Mo": [2.43, 2.49, 2.52, 2.57, 2.62, 2.81]}, "next_atom_beyond_those_A": 3.2, "Voronoi_volume_A3": 17.0, "from_the_nearest_Mo_site_A": 1.03, "Bader_charge_e": -0.8}, "over_the_lowest_form_eV": {"r²SCAN": 0.08}}], "lowest_form_over_the_lowest_state_of_Cl_here_eV": {"r²SCAN": 0.17, "PBEsol": 0.16, "RPBE": 0.08}}, {"defect": "Cl in place of Mo, with one Mo vacancy", "searched": {"PET-MAD": {"starts": 281, "forms": 223, "paths": 313}, "r²SCAN": {"forms": 12, "paths": 13, "further_tops_looked_at": 12}}, "forms": [{"form": "A", "Cl": {"height_A": 0.45, "neighbours_A": {"Mo": [2.43, 2.48, 2.5, 2.52, 2.62, 2.76]}, "next_atom_beyond_those_A": 3.34, "Voronoi_volume_A3": 17.2, "from_the_nearest_Mo_site_A": 1.02, "Bader_charge_e": -0.85}, "emptiest_Mo_site_before_it_was_emptied": {"height_A": 0.62, "neighbours_A": {"Mo": [2.49, 2.53, 2.67, 2.68, 2.73, 2.73, 2.86, 2.99, 3.01, 3.09, 3.14, 3.23]}, "next_atom_beyond_those_A": 4.17, "Voronoi_volume_A3": 15.5}, "nearest_atom_to_that_site_now_A": 1.77, "Cl_to_that_A": 1.77, "over_the_lowest_form_eV": {"r²SCAN": 0.0}}, {"form": "B", "Cl": {"height_A": 0.71, "neighbours_A": {"Mo": [2.45, 2.47, 2.49]}, "next_atom_beyond_those_A": 3.08, "Voronoi_volume_A3": 20.7, "from_the_nearest_Mo_site_A": 1.26, "Bader_charge_e": -0.71}, "emptiest_Mo_site_before_it_was_emptied": {"height_A": 0.62, "neighbours_A": {"Mo": [2.49, 2.53, 2.67, 2.68, 2.73, 2.73, 2.86, 2.99, 3.01, 3.09, 3.14, 3.23]}, "next_atom_beyond_those_A": 4.17, "Voronoi_volume_A3": 15.5}, "nearest_atom_to_that_site_now_A": 1.71, "Cl_to_that_A": 1.71, "over_the_lowest_form_eV": {"r²SCAN": 0.74}}, {"form": "C", "Cl": {"height_A": 1.72, "neighbours_A": {"Mo": [2.41, 2.44, 2.45, 2.48, 2.54]}, "next_atom_beyond_those_A": 3.09, "Voronoi_volume_A3": 16.1, "from_the_nearest_Mo_site_A": 0.52, "Bader_charge_e": -0.88}, "emptiest_Mo_site_before_it_was_emptied": {"height_A": 0.62, "neighbours_A": {"Mo": [2.49, 2.53, 2.67, 2.68, 2.73, 2.73, 2.86, 2.99, 3.01, 3.09, 3.14, 3.23]}, "next_atom_beyond_those_A": 4.17, "Voronoi_volume_A3": 15.5}, "nearest_atom_to_that_site_now_A": 2.03, "Cl_to_that_A": 3.01, "over_the_lowest_form_eV": {"r²SCAN": 1.06}}, {"form": "D", "Cl": {"height_A": 1.44, "neighbours_A": {"Mo": [2.38, 2.44, 2.45, 2.58, 2.64]}, "next_atom_beyond_those_A": 3.19, "Voronoi_volume_A3": 17.6, "from_the_nearest_Mo_site_A": 1.0, "Bader_charge_e": -0.81}, "emptiest_Mo_site_before_it_was_emptied": {"height_A": 0.62, "neighbours_A": {"Mo": [2.49, 2.53, 2.67, 2.68, 2.73, 2.73, 2.86, 2.99, 3.01, 3.09, 3.14, 3.23]}, "next_atom_beyond_those_A": 4.17, "Voronoi_volume_A3": 15.5}, "nearest_atom_to_that_site_now_A": 2.26, "Cl_to_that_A": 2.57, "over_the_lowest_form_eV": {"r²SCAN": 1.17}}, {"form": "E", "Cl": {"height_A": 2.33, "neighbours_A": {"Mo": [2.41, 2.49, 2.58, 2.61, 2.64, 2.66]}, "next_atom_beyond_those_A": 3.25, "Voronoi_volume_A3": 17.8, "from_the_nearest_Mo_site_A": 1.09, "Bader_charge_e": -0.8}, "emptiest_Mo_site_before_it_was_emptied": {"height_A": 2.33, "neighbours_A": {"Mo": [2.53, 2.69, 2.69, 2.72, 2.73, 2.73, 2.78, 3.01, 3.09, 3.13, 3.14, 3.19, 3.28]}, "next_atom_beyond_those_A": 3.98, "Voronoi_volume_A3": 16.2}, "nearest_atom_to_that_site_now_A": 1.65, "Cl_to_that_A": 1.65, "over_the_lowest_form_eV": {"r²SCAN": 1.25}}, {"form": "F", "Cl": {"height_A": 1.43, "neighbours_A": {"Mo": [2.44, 2.51, 2.59, 2.59, 2.6, 2.73]}, "next_atom_beyond_those_A": 3.17, "Voronoi_volume_A3": 17.0, "from_the_nearest_Mo_site_A": 1.04, "Bader_charge_e": -0.78}, "emptiest_Mo_site_before_it_was_emptied": {"height_A": 1.72, "neighbours_A": {"Mo": [2.49, 2.66, 2.69, 2.73, 2.73, 2.73, 2.87, 3.01, 3.09, 3.14, 3.17]}, "next_atom_beyond_those_A": 3.35, "Voronoi_volume_A3": 16.4}, "nearest_atom_to_that_site_now_A": 2.01, "Cl_to_that_A": 4.59, "over_the_lowest_form_eV": {"r²SCAN": 1.78}}, {"form": "G", "Cl": {"height_A": 1.45, "neighbours_A": {"Mo": [2.42, 2.45, 2.52, 2.57, 2.71, 2.92]}, "next_atom_beyond_those_A": 3.14, "Voronoi_volume_A3": 18.2, "from_the_nearest_Mo_site_A": 1.0, "Bader_charge_e": -0.79}, "emptiest_Mo_site_before_it_was_emptied": {"height_A": 2.33, "neighbours_A": {"Mo": [2.53, 2.69, 2.69, 2.72, 2.73, 2.73, 2.78, 3.01, 3.09, 3.13, 3.14, 3.19, 3.28]}, "next_atom_beyond_those_A": 3.98, "Voronoi_volume_A3": 16.2}, "nearest_atom_to_that_site_now_A": 2.28, "Cl_to_that_A": 3.09, "over_the_lowest_form_eV": {"r²SCAN": 1.86}}], "lowest_form_over_the_lowest_state_of_Cl_here_eV": {"r²SCAN": 0.4, "PBEsol": 0.52, "RPBE": 0.35}, "main_hops": [{"hop": 1, "between_forms": ["C", "B"], "atoms_that_move_A": [["Mo", 2.55], ["Cl", 1.36]], "Cl_at_the_top": {"height_A": 1.84, "neighbours_A": {"Mo": [2.36, 2.4, 2.45, 2.5, 2.62]}, "next_atom_beyond_those_A": 2.93, "Voronoi_volume_A3": 15.9, "Bader_charge_e": -0.87}, "top_over_its_two_ends_eV": {"r²SCAN": [0.84, 1.17]}, "top_over_the_lowest_form_eV": {"r²SCAN": 1.9}}, {"hop": 2, "between_forms": ["D", "E"], "atoms_that_move_A": [["Mo", 2.22], ["Cl", 1.15]], "Cl_at_the_top": {"height_A": 2.07, "neighbours_A": {"Mo": [2.39, 2.43, 2.48, 2.49, 2.56]}, "next_atom_beyond_those_A": 2.95, "Voronoi_volume_A3": 15.5, "Bader_charge_e": -0.86}, "top_over_its_two_ends_eV": {"r²SCAN": [0.88, 0.8]}, "top_over_the_lowest_form_eV": {"r²SCAN": 2.05}}, {"hop": 3, "between_forms": ["G", "F"], "atoms_that_move_A": [["Mo", 2.45]], "Mo_at_the_top": {"height_A": 1.62, "neighbours_A": {"Mo": [2.51, 2.55, 2.64, 2.77, 2.92, 3.04, 3.06, 3.11]}, "next_atom_beyond_those_A": 3.19, "Voronoi_volume_A3": 19.2, "Bader_charge_e": 0.06}, "top_over_its_two_ends_eV": {"r²SCAN": [0.3, 0.38]}, "top_over_the_lowest_form_eV": {"r²SCAN": 2.16}}], "lowest_route_along_[-111]": {"hops_in_a_repeat": 4, "repeat_A": {"[-111]": 2.73, "[2-57]": 0.0}, "highest_hop": 1, "migration_barrier_eV": {"r²SCAN": 1.9, "PBEsol": 1.7, "RPBE": 1.69}}, "lowest_route_along_[2-57]": {"hops_in_a_repeat": 20, "repeat_A": {"[-111]": 11.83, "[2-57]": 9.28}, "highest_hop": 3, "migration_barrier_eV": {"r²SCAN": 2.16, "PBEsol": 2.07, "RPBE": 1.92}}}, {"defect": "Cl as an interstitial, or on a site beside an interstitial Mo atom", "searched": {"PET-MAD": {"starts": 192, "forms": 65, "paths": 555}, "r²SCAN": {"forms": 4, "paths": 5, "further_tops_looked_at": 5}}, "forms": [{"form": "A", "Cl": {"height_A": 0.54, "neighbours_A": {"Mo": [2.3, 2.33, 2.33, 2.38, 2.47, 2.52, 2.77]}, "next_atom_beyond_those_A": 3.31, "Voronoi_volume_A3": 13.5, "from_the_nearest_Mo_site_A": 1.93, "Bader_charge_e": -0.98}, "over_the_lowest_form_eV": {"r²SCAN": 0.0}}, {"form": "B", "Cl": {"height_A": 0.67, "neighbours_A": {"Mo": [2.24, 2.26, 2.35, 2.35, 2.37]}, "next_atom_beyond_those_A": 2.97, "Voronoi_volume_A3": 14.0, "from_the_nearest_Mo_site_A": 1.74, "Bader_charge_e": -0.94}, "over_the_lowest_form_eV": {"r²SCAN": 0.53}}, {"form": "C", "Cl": {"height_A": 1.44, "neighbours_A": {"Mo": [2.26, 2.28, 2.29, 2.45, 2.6, 2.75]}, "next_atom_beyond_those_A": 2.96, "Voronoi_volume_A3": 14.0, "from_the_nearest_Mo_site_A": 1.38, "Bader_charge_e": -0.93}, "host_atoms_well_off_their_sites": 1, "over_the_lowest_form_eV": {"r²SCAN": 0.66}}, {"form": "D", "Cl": {"height_A": 1.55, "neighbours_A": {"Mo": [2.32, 2.32, 2.34, 2.4]}, "next_atom_beyond_those_A": 2.91, "Voronoi_volume_A3": 15.7, "from_the_nearest_Mo_site_A": 0.61, "Bader_charge_e": -0.86}, "Mo_atom_farthest_off_a_site": {"height_A": 0.9, "neighbours_A": {"Mo": [2.44, 2.48, 2.5, 2.55, 2.65, 2.69, 2.81, 2.91, 2.98]}, "next_atom_beyond_those_A": 3.27, "Voronoi_volume_A3": 15.0, "from_the_nearest_Mo_site_A": 1.54}, "Cl_to_that_A": 3.81, "host_atoms_well_off_their_sites": 2, "over_the_lowest_form_eV": {"r²SCAN": 1.93}}], "lowest_form_over_the_lowest_state_of_Cl_here_eV": {"r²SCAN": 0.0, "PBEsol": 0.0, "RPBE": 0.0}, "main_hops": [{"hop": 1, "between_forms": ["B", "A"], "atoms_that_move_A": [["Cl", 1.7]], "Cl_at_the_top": {"height_A": 0.59, "neighbours_A": {"Mo": [2.24, 2.3, 2.34, 2.54, 2.7, 2.77, 2.81, 2.82, 2.89]}, "next_atom_beyond_those_A": 3.19, "Voronoi_volume_A3": 13.7, "Bader_charge_e": -0.97}, "top_over_its_two_ends_eV": {"r²SCAN": [0.27, 0.8]}, "top_over_the_lowest_form_eV": {"r²SCAN": 0.8}}, {"hop": 2, "between_forms": ["D", "C"], "atoms_that_move_A": [["Cl", 2.63], ["Mo", 1.78], ["Mo", 1.52]], "Cl_at_the_top": {"height_A": 1.54, "neighbours_A": {"Mo": [2.32, 2.35, 2.39, 2.41, 2.5, 2.58]}, "next_atom_beyond_those_A": 3.14, "Voronoi_volume_A3": 14.5, "Bader_charge_e": -0.95}, "top_over_its_two_ends_eV": {"r²SCAN": [0.58, 1.85]}, "top_over_the_lowest_form_eV": {"r²SCAN": 2.51}}], "lowest_route_along_[-111]": {"hops_in_a_repeat": 2, "repeat_A": {"[-111]": 2.73, "[2-57]": 0.0}, "highest_hop": 1, "migration_barrier_eV": {"r²SCAN": 0.8, "PBEsol": 0.76, "RPBE": 0.75}}, "lowest_route_along_[2-57]": {"hops_in_a_repeat": 6, "repeat_A": {"[-111]": 0.91, "[2-57]": 9.28}, "highest_hop": 2, "migration_barrier_eV": {"r²SCAN": 2.51, "PBEsol": 2.47, "RPBE": 2.29}}}], "result": {"in the perfect crystal": {"carried_in_r²SCAN_by": "Cl as an interstitial, or on a site beside an interstitial Mo atom", "activation_energy_eV": {"r²SCAN": 3.07, "PBEsol": 3.16, "RPBE": 2.99}}, "along [-111]": {"carried_in_r²SCAN_by": "Cl as an interstitial, or on a site beside an interstitial Mo atom", "activation_energy_eV": {"r²SCAN": 0.8, "PBEsol": 0.76, "RPBE": 0.75}}, "along [2-57]": {"carried_in_r²SCAN_by": "Cl as an interstitial, or on a site beside an interstitial Mo atom", "activation_energy_eV": {"r²SCAN": 2.51, "PBEsol": 2.47, "RPBE": 2.27}}, "segregation_energy_eV_negative_if_bound": {"r²SCAN": -1.74, "PBEsol": -1.5, "RPBE": -1.4}, "easiest_top_over_the_lowest_state_in_the_perfect_crystal_eV": {"r²SCAN": -0.94, "PBEsol": -0.74, "RPBE": -0.66}, "easiest_direction_less_the_perfect_crystal_eV": {"r²SCAN": -2.27, "PBEsol": -2.41, "RPBE": -2.25}, "agreement": "The methods agree on the sign. In r²SCAN, PBEsol and RPBE the activation energy is lower along the boundary. They span 0.16 eV, or 7% of the largest.", "with_the_segregation_energy_counted": {"about": "That difference plus the segregation energy is the change in the activation energy of the flux of Cl, while it's dilute and in equilibrium with the perfect crystal. A strongly bound one soon fills its sites, and then gains less.", "easiest_direction_less_the_perfect_crystal_eV": {"r²SCAN": -4.01, "PBEsol": -3.91, "RPBE": -3.65}, "agreement": "The methods agree on the sign. In r²SCAN, PBEsol and RPBE that flux has a lower activation energy along the boundary. They span 0.36 eV, or 9% of the largest."}, "log10_rates": {"about": "The common logarithm of (kT/h) exp(−E/kT), per second, with that activation energy as E. The prefactor is assumed, and entropies and correlation are left out, so it may be off by a few powers of ten.", "at_100_C": {"easiest direction": {"r²SCAN": 2.1, "PBEsol": 2.6, "RPBE": 2.8, "spread": 0.7}, "perfect crystal": {"r²SCAN": -28.6, "PBEsol": -29.8, "RPBE": -27.5, "spread": 2.3}}, "at_400_C": {"easiest direction": {"r²SCAN": 7.2, "PBEsol": 7.5, "RPBE": 7.5, "spread": 0.3}, "perfect crystal": {"r²SCAN": -9.8, "PBEsol": -10.5, "RPBE": -9.2, "spread": 1.3}}}}, "structures": {"of": "Cl as an interstitial, or on a site beside an interstitial Mo atom, at the boundary, relaxed in r²SCAN", "cell_A": [[10.9146, 0.0, 0.0], [-4.5478, 9.2756, 0.0], [0.0, 0.0, 25.2111]], "boundary_at_z_A": 12.61, "symbols": "Mo Mo Mo Mo Mo Mo Mo Mo Mo Mo Mo Mo Mo Mo Mo Mo Mo Mo Mo Mo Mo Mo Mo Mo Mo Mo Mo Mo Mo Mo Mo Mo Mo Mo Mo Mo Mo Mo Mo Mo Mo Mo Mo Mo Mo Mo Mo Mo Mo Mo Mo Mo Mo Mo Mo Mo Mo Mo Mo Mo Mo Mo Mo Mo Mo Mo Mo Mo Mo Mo Mo Mo Mo Mo Mo Mo Mo Mo Mo Mo Mo Mo Mo Mo Mo Mo Mo Mo Mo Mo Mo Mo Mo Mo Mo Mo Mo Mo Mo Mo Mo Mo Mo Mo Mo Mo Mo Mo Mo Mo Mo Mo Mo Mo Mo Mo Mo Mo Mo Mo Mo Mo Mo Mo Mo Mo Mo Mo Mo Mo Mo Mo Mo Mo Mo Mo Mo Mo Mo Mo Mo Mo Mo Mo Mo Mo Mo Mo Mo Mo Mo Mo Mo Mo Mo Mo Mo Mo Mo Mo Cl", "lowest_form_A": [[1.45, 1.66, 0.62], [0.68, 4.21, 0.9], [2.59, 6.84, 1.72], [2.14, 2.2, 23.5], [1.14, 8.85, 24.31], [1.9, 6.3, 24.59], [4.18, 1.66, 0.62], [3.41, 4.21, 0.9], [5.32, 6.84, 1.72], [4.87, 2.2, 23.5], [3.86, 8.85, 24.31], [4.63, 6.3, 24.59], [6.9, 1.66, 0.62], [6.14, 4.21, 0.9], [8.05, 6.84, 1.72], [7.6, 2.2, 23.5], [6.59, 8.85, 24.31], [7.36, 6.3, 24.59], [9.63, 1.66, 0.62], [8.87, 4.21, 0.9], [10.78, 6.84, 1.72], [10.32, 2.2, 23.5], [9.32, 8.85, 24.31], [10.09, 6.3, 24.59], [1.56, 9.24, 2.32], [2.46, 2.51, 2.93], [1.6, 4.96, 3.44], [3.4, 7.46, 4.14], [1.57, 0.69, 4.75], [0.65, 3.19, 5.36], [2.5, 5.67, 5.95], [1.56, 8.17, 6.6], [2.49, 1.39, 7.19], [1.57, 3.89, 7.81], [0.66, 6.38, 8.43], [2.5, 8.86, 9.05], [0.67, 2.08, 9.62], [2.5, 4.6, 10.28], [1.48, 7.0, 10.88], [2.33, 0.28, 11.52], [1.68, 2.93, 12.0], [2.19, 7.64, 13.22], [2.94, 5.11, 13.5], [0.99, 2.49, 14.36], [2.04, 0.07, 14.99], [1.17, 6.77, 15.56], [2.0, 4.36, 16.11], [0.22, 1.83, 16.8], [2.08, 8.58, 17.44], [2.97, 6.09, 18.01], [1.12, 3.6, 18.6], [2.05, 1.08, 19.27], [1.12, 7.87, 19.86], [2.04, 5.37, 20.46], [2.95, 2.86, 21.07], [1.15, 0.35, 21.77], [2.92, 7.16, 22.28], [1.11, 4.61, 22.89], [4.29, 9.24, 2.32], [5.19, 2.51, 2.93], [4.33, 4.96, 3.44], [6.13, 7.46, 4.14], [4.3, 0.69, 4.75], [3.38, 3.19, 5.35], [5.22, 5.67, 5.95], [4.3, 8.17, 6.6], [5.23, 1.39, 7.19], [4.3, 3.89, 7.8], [3.39, 6.38, 8.43], [5.19, 8.88, 9.11], [3.4, 2.08, 9.61], [5.22, 4.62, 10.28], [4.2, 7.03, 10.88], [5.33, 0.29, 11.35], [4.45, 2.95, 11.95], [4.91, 7.62, 13.22], [5.67, 5.08, 13.47], [3.74, 2.66, 14.48], [4.87, 0.01, 15.16], [3.89, 6.79, 15.56], [4.76, 4.37, 16.12], [2.94, 1.83, 16.84], [4.79, 8.59, 17.4], [5.71, 6.1, 18.0], [3.85, 3.61, 18.61], [4.79, 1.08, 19.27], [3.85, 7.87, 19.86], [4.77, 5.37, 20.46], [5.68, 2.86, 21.07], [3.88, 0.35, 21.77], [5.65, 7.16, 22.28], [3.84, 4.61, 22.89], [7.02, 9.24, 2.32], [7.92, 2.51, 2.93], [7.06, 4.96, 3.44], [8.86, 7.46, 4.15], [7.03, 0.69, 4.75], [6.1, 3.19, 5.35], [7.95, 5.67, 5.95], [7.01, 8.17, 6.61], [7.96, 1.39, 7.19], [7.02, 3.9, 7.8], [6.11, 6.38, 8.42], [7.9, 8.87, 9.08], [6.15, 2.09, 9.6], [7.94, 4.61, 10.28], [6.92, 7.0, 10.88], [7.92, 0.36, 11.64], [7.16, 2.9, 11.99], [7.61, 7.61, 13.23], [8.41, 5.09, 13.47], [6.52, 2.51, 14.39], [7.54, 0.06, 14.97], [6.63, 6.78, 15.55], [7.48, 4.33, 16.07], [5.69, 1.84, 16.83], [7.51, 8.6, 17.38], [8.43, 6.09, 18.0], [6.59, 3.61, 18.6], [7.52, 1.08, 19.27], [6.57, 7.87, 19.85], [7.5, 5.36, 20.45], [8.41, 2.86, 21.07], [6.61, 0.35, 21.77], [8.38, 7.16, 22.28], [6.57, 4.61, 22.89], [9.75, 9.24, 2.32], [10.64, 2.51, 2.93], [9.78, 4.96, 3.44], [11.59, 7.46, 4.14], [9.76, 0.69, 4.75], [8.83, 3.19, 5.36], [10.68, 5.67, 5.95], [9.75, 8.17, 6.6], [10.68, 1.39, 7.2], [9.75, 3.89, 7.81], [8.84, 6.37, 8.42], [10.64, 8.87, 9.07], [8.87, 2.07, 9.63], [10.68, 4.6, 10.27], [9.65, 6.99, 10.86], [10.63, 0.37, 11.64], [9.89, 2.92, 11.99], [10.36, 7.58, 13.21], [11.13, 5.11, 13.48], [9.22, 2.47, 14.34], [10.25, 0.05, 14.95], [9.35, 6.78, 15.56], [10.2, 4.33, 16.08], [8.42, 1.82, 16.8], [10.24, 8.58, 17.43], [11.15, 6.09, 18.01], [9.31, 3.6, 18.59], [10.24, 1.08, 19.26], [9.3, 7.87, 19.86], [10.22, 5.36, 20.46], [11.14, 2.86, 21.07], [9.34, 0.35, 21.77], [11.11, 7.16, 22.28], [9.3, 4.61, 22.89], [3.99, 0.77, 13.14]], "top_of_the_easiest_route_A": [[1.45, 1.66, 0.62], [0.68, 4.21, 0.9], [2.59, 6.84, 1.72], [2.14, 2.2, 23.5], [1.14, 8.85, 24.31], [1.9, 6.3, 24.59], [4.18, 1.66, 0.62], [3.41, 4.21, 0.9], [5.32, 6.84, 1.72], [4.87, 2.2, 23.5], [3.86, 8.85, 24.31], [4.63, 6.3, 24.59], [6.9, 1.66, 0.62], [6.14, 4.21, 0.9], [8.05, 6.84, 1.72], [7.6, 2.2, 23.5], [6.59, 8.85, 24.31], [7.36, 6.3, 24.59], [9.63, 1.66, 0.62], [8.87, 4.21, 0.9], [10.78, 6.84, 1.72], [10.32, 2.2, 23.5], [9.32, 8.85, 24.31], [10.09, 6.3, 24.59], [1.56, 9.23, 2.32], [2.45, 2.5, 2.93], [1.6, 4.95, 3.44], [3.4, 7.45, 4.15], [1.57, 0.68, 4.75], [0.64, 3.18, 5.36], [2.49, 5.65, 5.96], [1.56, 8.15, 6.61], [2.49, 1.36, 7.18], [1.56, 3.86, 7.82], [0.66, 6.34, 8.44], [2.46, 8.85, 9.1], [0.68, 2.04, 9.62], [2.48, 4.57, 10.32], [1.48, 6.98, 10.89], [2.37, 0.1, 11.26], [2.19, 7.67, 13.22], [2.96, 5.15, 13.46], [1.0, 2.56, 14.42], [2.06, 0.06, 15.1], [1.17, 6.81, 15.54], [2.01, 4.39, 16.1], [0.23, 1.85, 16.82], [2.06, 8.62, 17.4], [2.97, 6.13, 18.0], [1.12, 3.63, 18.6], [2.07, 1.1, 19.28], [1.12, 7.89, 19.86], [2.04, 5.38, 20.46], [2.96, 2.87, 21.08], [1.16, 0.36, 21.77], [2.92, 7.17, 22.28], [1.11, 4.61, 22.89], [4.29, 9.23, 2.32], [5.18, 2.5, 2.93], [4.32, 4.95, 3.44], [6.12, 7.45, 4.14], [4.3, 0.67, 4.75], [3.37, 3.18, 5.35], [5.21, 5.65, 5.95], [4.28, 8.15, 6.61], [5.22, 1.36, 7.19], [4.28, 3.86, 7.81], [3.38, 6.35, 8.44], [5.16, 8.85, 9.11], [3.41, 2.05, 9.6], [5.22, 4.58, 10.29], [4.19, 6.99, 10.9], [5.25, 0.32, 11.51], [4.5, 2.91, 11.98], [4.93, 7.65, 13.22], [5.69, 5.11, 13.46], [3.84, 2.71, 14.52], [4.86, 0.09, 15.02], [3.9, 6.83, 15.55], [4.79, 4.42, 16.15], [2.96, 1.87, 16.88], [4.79, 8.62, 17.39], [5.71, 6.12, 18.01], [3.86, 3.64, 18.62], [4.8, 1.1, 19.27], [3.85, 7.89, 19.85], [4.77, 5.38, 20.46], [5.68, 2.87, 21.07], [3.89, 0.36, 21.77], [5.65, 7.17, 22.28], [3.84, 4.62, 22.9], [7.02, 9.23, 2.31], [7.91, 2.5, 2.93], [7.05, 4.95, 3.44], [8.86, 7.45, 4.14], [7.03, 0.67, 4.75], [6.1, 3.17, 5.36], [7.95, 5.64, 5.95], [7.0, 8.14, 6.59], [7.95, 1.36, 7.2], [7.01, 3.86, 7.81], [6.1, 6.35, 8.42], [7.87, 8.8, 8.98], [6.14, 2.05, 9.62], [7.95, 4.57, 10.27], [6.9, 6.95, 10.88], [7.91, 0.35, 11.64], [7.17, 2.9, 12.0], [7.63, 7.64, 13.21], [8.42, 5.12, 13.44], [6.52, 2.54, 14.38], [7.54, 0.1, 14.95], [6.64, 6.82, 15.56], [7.5, 4.36, 16.08], [5.7, 1.86, 16.82], [7.5, 8.6, 17.43], [8.44, 6.11, 18.0], [6.6, 3.62, 18.61], [7.52, 1.1, 19.26], [6.58, 7.89, 19.85], [7.5, 5.38, 20.46], [8.42, 2.87, 21.07], [6.62, 0.36, 21.77], [8.38, 7.17, 22.28], [6.57, 4.61, 22.89], [9.75, 9.23, 2.32], [10.64, 2.5, 2.93], [9.78, 4.95, 3.44], [11.59, 7.45, 4.14], [9.75, 0.68, 4.75], [8.83, 3.18, 5.35], [10.68, 5.65, 5.95], [9.75, 8.14, 6.59], [10.66, 1.37, 7.19], [9.75, 3.86, 7.81], [8.84, 6.33, 8.42], [10.66, 8.84, 9.06], [8.86, 2.05, 9.63], [10.7, 4.56, 10.29], [9.67, 6.92, 10.87], [10.6, 0.3, 11.57], [9.9, 2.88, 12.0], [10.36, 7.66, 13.21], [11.14, 5.18, 13.42], [9.24, 2.51, 14.36], [10.27, 0.09, 14.95], [9.36, 6.8, 15.56], [10.21, 4.36, 16.08], [8.42, 1.85, 16.8], [10.26, 8.61, 17.41], [11.16, 6.12, 18.0], [9.31, 3.62, 18.59], [10.25, 1.1, 19.27], [9.31, 7.88, 19.86], [10.23, 5.38, 20.46], [11.14, 2.87, 21.07], [9.34, 0.36, 21.77], [11.11, 7.17, 22.28], [9.3, 4.62, 22.89], [1.69, 2.85, 12.01], [3.01, 1.03, 13.2]]}, "run_times": ["search for forms and paths on the learned potential PET-MAD, 20 runs (127 to 161 atoms): 2 to 2,077 s each on 8 vCPUs (AMD EPYC, Intel Xeon).", "search for forms and paths on the learned potential PET-MAD, 2 runs (159 to 161 atoms): 3,214 to 3,313 s each on 16 vCPUs (AMD EPYC).", "r²SCAN relaxations of forms, paths and saddles in the DFT code, 43 runs (159 to 161 atoms): 363 to 6,347 s each on 16 vCPUs (AMD EPYC, Intel Xeon).", "r²SCAN single point, with a search for lower electronic states, in the DFT code, 19 runs (159 to 161 atoms): 42 to 74 s each on one H100.", "PBEsol stresses of the perfect crystal, for its lattice, in the DFT code (1 atoms): 5 s on 16 vCPUs (AMD EPYC).", "PBEsol single point, with a search for lower electronic states, in the DFT code, 8 runs (159 to 161 atoms): 25 to 39 s each on one H100.", "RPBE stresses of the perfect crystal, for its lattice, in the DFT code (1 atoms): 4 s on 16 vCPUs (AMD EPYC).", "RPBE single point, with a search for lower electronic states, in the DFT code, 8 runs (159 to 161 atoms): 26 to 54 s each on one H100.", "r²SCAN single point, with a search for lower electronic states, in the DFT code (160 atoms): 41 s on one H200.", "r²SCAN relaxations of forms, paths and saddles in the DFT code, 9 runs (128 to 129 atoms): 185 to 3,141 s each on 8 vCPUs (AMD EPYC, AMD EPYC 9755, Intel Xeon).", "r²SCAN single point, with a search for lower electronic states, in the DFT code, 4 runs (128 to 129 atoms): 265 to 464 s each on 16 vCPUs (AMD EPYC, Intel Xeon).", "PBEsol single point, with a search for lower electronic states, in the DFT code, 3 runs (128 to 129 atoms): 278 to 486 s each on 16 vCPUs (Intel Xeon).", "RPBE single point, with a search for lower electronic states, in the DFT code, 3 runs (128 to 129 atoms): 209 to 418 s each on 16 vCPUs (AMD EPYC, Intel Xeon, Intel Xeon 6975P-C).", "PBEsol single point, with a search for lower electronic states, in the DFT code (128 atoms): 24 s on one H200.", "RPBE single point, with a search for lower electronic states, in the DFT code (128 atoms): 18 s on one H200."]}